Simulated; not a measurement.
{"formula": "Ba2PtGe", "space_group": "P2_1/m", "property": "Bader charges", "method": {"name": "r²SCAN, with Bader's analysis of the density", "program": "our DFT code", "known_error": "In our tests on over 100 crystals, our DFT code's and VASP's mean charges of an element differed by 0.01 e in the median, and by about 0.3 e at most, in perchlorates, where our DFT code's match a calculation with all the electrons."}, "notes": ["A Bader charge is not an oxidation state: in a salt it's usually smaller, and in an alloy it also counts how the atoms share the space.", "Our own script averages the atoms' charges, and gives any maximum of the density on a bond between two like atoms of a non-metal or metalloid to those atoms.", "Electrons between the atoms, as in an electride, count as an atom's unless the density has a maximum there.", "The values leave out spin–orbit coupling."], "values": {"mean_charges_e": {"Ba": 1.18, "Pt": -1.43, "Ge": -0.93}, "mean_basin_volumes_Å3": {"Ba": 30.3, "Pt": 34.7, "Ge": 31.9}}, "structure": {"cell": {"a": 5.972, "b": 4.704, "c": 9.221, "beta": 100.87}, "sites": [["Ba", "2e", 0.2205, 0.25, 0.4365], ["Ba", "2e", 0.7244, 0.25, 0.9185], ["Pt", "2e", 0.1769, 0.25, 0.7748], ["Ge", "2e", 0.6894, 0.25, 0.2668]], "relaxed_in": "r²SCAN", "starting_structure": "a guess, made by putting other elements into a known structure and scaling its cell"}, "ground_state": {"method": "r²SCAN", "program": "our DFT code", "energy_above_hull_meV_per_atom": 46, "magnetic_order": "none"}, "run_times": {"this_property": ["Our DFT code, r²SCAN single point with Bader charges (8 atoms, 378 k-points): 13 s on 16 vCPUs (AMD EPYC)."]}}